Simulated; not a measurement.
{"property": "segregation of a dopant, solute or vacancy to a planar fault", "host": "GaAs", "host_structure": "zinc-blende", "fault": "intrinsic stacking fault on (1 1 1)", "guest": "Sc on a site of Ga, neutral", "series": ["Guests on sites of Ga at the intrinsic stacking fault on (1 1 1) in zinc-blende GaAs"], "definition": "A segregation energy is that of the cell with the guest at a site, less that with it at the reference, 12.7 Å from the fault's middle. A negative one means that the fault binds the guest. The record is for this charge alone, which needn't be the stable one.", "method": "r²SCAN in VASP 6.6.1, with plane waves and PAW, in a fixed periodic cell of 192 sites, in which the faults lie 26 Å apart and the guest 13.9 Å from its images. The learned potential PET-MAD, which knows no charge, relaxed 20 starts, with the guest or its neighbours pushed off each site. r²SCAN relaxed every atom, from each ideal site, shaken and without symmetry. It took the PAW files As, Ga and Sc_sv, and our own optimiser moved the atoms. Any Bader charges are critic2's, on VASP's grid, and any moments are within the PAW spheres. The plane waves had a cutoff of 350 eV, with Gaussian smearing of 0.01 eV, and energies are taken to zero width. The k-mesh was 2×2×1, shifted off Γ. Each final structure was run with and without spin, unless it had closed shells and a gap of over 0.4 eV, and the lower state kept. HSE06 and PBEsol repeated the main sites as single points on r²SCAN's structures, at 350 and 350 eV. The structures were scaled by 1.002 for PBEsol, which brings the pure host to that functional's own volume. HSE06 began from r²SCAN's spin, at the one k-point (¼, ¼, ¼) and with a coarser grid for the orbitals, and its energies add r²SCAN's change from those to its own mesh and grid. There is no spin–orbit coupling, and no vibration or temperature. Neighbours are listed out to 3.00 Å, or to 1.22 times the nearest one's distance if that is more. The clean fault's and the perfect crystal's values are from smaller cells, with their own meshes and cutoffs.", "known_errors": "No segregation energy has been checked against a measurement. Wider or longer cells moved ten guests' energies by 0.003 eV (3%) on average, and at most by 0.019. A search with about three times the starts, and harder shakes, changed one of 32 cases drawn at random by over 0.01 eV: an interstitial H, by 0.08. None of those guests had a lone pair. Any checks and tests that are quoted were made in another program, our DFT code, on like cells. On 33 cases in semiconductors, the two programs' segregation energies differed on average by 0.005 eV (2%) in r²SCAN and 0.004 (2%) in HSE06, and at most by 0.04 of 1.5 eV.", "segregation_energy_on_the_site_nearest_the_fault's_middle_eV": {"r2SCAN": -0.123, "HSE06": -0.111, "PBEsol": -0.123}, "agreement": "The methods agree on the sign. They span 0.012, or 10% of their mean size.", "sites": [{"height_ang": 0.41, "segregation_energy_eV": {"r2SCAN": -0.123, "HSE06": -0.111, "PBEsol": -0.123}, "r2SCAN": {"without_the_guest": {"stacking": "hexagonal", "neighbours_ang": "3 As at 2.459, 1 As at 2.467"}, "neighbours_ang": "3 As at 2.598, 1 As at 2.606", "move_off_the_site_ang": 0.04, "bader_charge_e": 1.6, "gap_on_a_mesh_that_misses_the_band_edges_eV": 1.68}}, {"height_ang": -2.88, "segregation_energy_eV": {"r2SCAN": -0.066, "HSE06": -0.06, "PBEsol": -0.072}, "r2SCAN": {"without_the_guest": {"stacking": "hexagonal", "neighbours_ang": "3 As at 2.458, 1 As at 2.467"}, "neighbours_ang": "1 As at 2.588, 3 As at 2.595", "move_off_the_site_ang": 0.01, "bader_charge_e": 1.6, "gap_on_a_mesh_that_misses_the_band_edges_eV": 1.71}}, {"height_ang": 3.7, "segregation_energy_eV": {"r2SCAN": -0.065}, "r2SCAN": {"without_the_guest": {"stacking": "cubic", "neighbours_ang": "4 As at 2.457"}, "neighbours_ang": "3 As at 2.595, 1 As at 2.610", "move_off_the_site_ang": 0.07, "bader_charge_e": 1.6, "gap_on_a_mesh_that_misses_the_band_edges_eV": 1.69}}, {"height_ang": 10.25, "segregation_energy_eV": {"r2SCAN": -0.001}, "r2SCAN": {"without_the_guest": {"stacking": "cubic", "neighbours_ang": "4 As at 2.456"}, "neighbours_ang": "4 As at 2.593", "move_off_the_site_ang": 0.01, "bader_charge_e": 1.6, "gap_on_a_mesh_that_misses_the_band_edges_eV": 1.69}}, {"height_ang": -12.71, "role": "the reference", "stands_at_eV": 0.0, "r2SCAN": {"without_the_guest": {"stacking": "cubic", "neighbours_ang": "4 As at 2.456"}, "neighbours_ang": "4 As at 2.593", "move_off_the_site_ang": 0.01, "bader_charge_e": 1.6, "gap_on_a_mesh_that_misses_the_band_edges_eV": 1.7}}], "change_in_the_fault's_energy_for_each_percent_of_those_sites_mJ_per_m2": {"about": "It's an estimate for dilute guests spread at random, with no segregation. One part sums the energies on the 3 atomic planes of Ga nearest the fault, and is uncertain by about 0.2, from the reference alone. The other is from the fault's own stress, as each per cent changes the lattice by +0.087%, taken as alike along all axes.", "r2SCAN": -2.4, "its_parts": {"from_the_sites": -2.9, "from_the_lattice": 0.6}}, "relaxation_volume_at_the_reference_from_the_cell's_pressure_r2SCAN_ang3": 11.9, "clean_fault_r2SCAN": {"energy_mJ_per_m2": 51.6, "expansion_along_the_normal_ang": 0.034, "volume_for_each_site_ang3": 22.84}, "perfect_crystal_r2SCAN": {"space_group": "F-43m (216)", "unstrained_cell_to_which_the_indices_refer": {"a_ang": 5.672, "b_ang": 5.672, "c_ang": 5.672, "alpha": 90.0, "beta": 90.0, "gamma": 90.0}, "bulk_modulus_at_fixed_shape_and_sites_GPa": 74, "unstrained_gap_on_its_own_denser_mesh_eV": 0.98}, "structures_r2SCAN": {"about": "The atoms are those nearest the guest, in Å from it, with z along the fault's normal.", "cell_ang": [[12.032, -6.947, 0.0], [0.0, 13.893, 0.0], [0.0, 0.0, 26.231]], "at_a_height_of_0.41_ang": ["Sc 0.000 0.000 0.000", "As -2.132 -1.231 -0.830", "As 0.000 2.461 -0.831", "As 2.132 -1.231 -0.831", "As 0.000 -0.001 2.606", "Ga -2.038 -1.178 -3.280", "Ga 0.000 2.355 -3.280", "Ga 2.039 -1.177 -3.280", "As 0.000 0.000 -4.046", "Ga 2.022 3.518 0.043", "Ga 4.058 -0.008 0.043", "Ga -2.022 3.518 0.043", "Ga -2.036 -3.511 0.042", "Ga 2.036 -3.511 0.043", "Ga -4.059 -0.009 0.043", "Ga -2.016 -1.165 3.364", "Ga 0.001 2.329 3.364", "Ga 2.018 -1.164 3.364"], "at_the_reference": ["Sc 0.000 0.000 0.000", "As 0.000 -2.441 -0.874", "As -2.114 1.220 -0.874", "As 2.114 1.221 -0.874", "As 0.000 0.001 2.595", "Ga 2.031 3.505 -0.010", "Ga 4.050 0.008 -0.010", "Ga -2.019 -3.510 -0.010", "Ga 2.019 -3.511 -0.010", "Ga -4.050 0.008 -0.010", "Ga -2.032 3.504 -0.010", "Ga -2.023 -1.166 3.313", "Ga 2.024 -1.166 3.313", "Ga 0.000 2.338 3.313", "Ga 2.033 1.173 -3.317", "Ga 0.000 -2.348 -3.317", "Ga -2.033 1.173 -3.318"]}, "run_times": ["r²SCAN relaxation of the perfect crystal, in VASP (2 atoms): 119 s on 16 vCPUs (AMD EPYC).", "r²SCAN relaxation of a fault, with single points of it and of the perfect crystal, in VASP (16 atoms): 490 s on 32 vCPUs (AMD EPYC).", "a search of a guest's sites and forms on the learned potential PET-MAD (192 atoms): 92 s on 16 vCPUs (AMD EPYC).", "r²SCAN runs of the wide cell without a guest, in VASP, 2 runs (192 atoms): 564 to 1,644 s each on 32 vCPUs (AMD EPYC).", "r²SCAN relaxation and single point of a guest at one site, in VASP, 5 runs (192 atoms): 1,453 to 1,991 s each on 32 vCPUs (AMD EPYC).", "HSE06 single points on r²SCAN's structures, in VASP, 3 runs (192 atoms): 2,516 to 2,621 s each on 32 vCPUs (AMD EPYC).", "PBEsol search for the perfect crystal's volume, in VASP (2 atoms): 22 s on 16 vCPUs (Intel Xeon).", "PBEsol single points on r²SCAN's structures, in VASP, 3 runs (192 atoms): 286 to 413 s each on 32 vCPUs (AMD EPYC)."]}